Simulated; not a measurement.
{"formula": "TiMn4Pt15", "space_group": "P4/mmm", "property": "orbital make-up of the electronic states", "method": {"name": "r²SCAN, with Löwdin's projections of the states", "program": "our DFT code", "known_error": "In our tests on 61 crystals, our DFT code and VASP agreed within 0.05 eV on a centre and 1 point on a share nine times in ten, but another choice of orbitals often changes a share by 10 to 60% of itself, and typically moves a centre by 0.1 eV, or by 0.3 for an early metal's d and 0.7 for a metal's p."}, "notes": ["Our DFT code projects the states on free atoms' orbitals, made orthogonal by Löwdin's method, and our own script averages over energy, so counts and shares are approximate.", "A shell's centre is the mean energy of the middle 80% of its filled states, over all its element's atoms, and its marks are the means around their 10% and 90% points. Its count includes its share of the bonds, so a formally empty shell has one too.", "Energies are from the Fermi level, and states are counted down to −12 eV, or −17 for Ti 3d. A shell may have gaps between its marks, so its centre is a mean and needn't be a level. Weight in a distant band can pull a mark far out, and the centre too.", "Densities of states are of both spins, and are converged to about 5%, except beside narrow peaks and in dips. Those at the Fermi level are averaged over about 0.1 eV, so beside a steep edge they take in its tail.", "The rest of the states lies in shells that aren't named, such as most elements' outer s, or in no orbital, as between the atoms. Most metals' empty p shells aren't projected on, so their neighbours' counts and shares take in part of that weight.", "These states are calculated without spin–orbit coupling, which would split Pt 5d.", "The remaining notes are on the crystal's structure and ground state.", "r²SCAN can give a metal moments that are too large, or that the real one lacks, and can choose the wrong order."], "caution": "The crystal's structure or ground state is in some doubt; see the notes after the results.", "structure": {"cell": {"a": 3.912, "c": 19.556}, "sites": [["Ti", "1a", 0, 0, 0], ["Mn", "2g", 0, 0, 0.2016], ["Mn", "2g", 0, 0, 0.4002], ["Pt", "1c", 0.5, 0.5, 0], ["Pt", "2e", 0, 0.5, 0.5], ["Pt", "2h", 0.5, 0.5, 0.1996], ["Pt", "2h", 0.5, 0.5, 0.4001], ["Pt", "4i", 0, 0.5, 0.0985], ["Pt", "4i", 0, 0.5, 0.3003]], "relaxed_in": "r²SCAN", "starting_structure": "a guess, made by putting other elements into another crystal's structure, and relaxing or resizing it with learned potentials"}, "values": {"filled_shells": {"Ti 3d": {"electrons_per_atom": 2.8, "centre_eV": -3.06, "lower_mark_eV": -6.2, "upper_mark_eV": -0.6}, "Mn 3d": {"electrons_per_atom": 5.5, "centre_eV": -2.87, "lower_mark_eV": -5.2, "upper_mark_eV": -0.9}, "Pt 5d": {"electrons_per_atom": 9.0, "centre_eV": -3.54, "lower_mark_eV": -6.0, "upper_mark_eV": -1.0}}, "states_at_the_fermi_level_per_eV_per_atom": 0.7, "mean_states_per_eV_per_atom_in_ranges_from_the_fermi_level": {"−1.5 to 0 eV": 0.98, "−0.3 to 0 eV": 0.73, "0 to 0.3 eV": 0.62, "0 to 1.5 eV": 0.45}, "shares_at_the_fermi_level_percent": {"Pt 5d": 81, "Mn 3d": 5, "Ti 3d": 3, "the rest": 11}, "states_at_the_fermi_level_per_eV_per_atom_of_its_element": {"Ti 3d": 0.46, "Mn 3d": 0.18, "Pt 5d": 0.76}}, "ground_state": {"method": "r²SCAN", "program": "our DFT code", "energy_above_hull_meV_per_atom": 2, "magnetic_order": "ferromagnetic", "kind_of_order_is_decided_in_this_method": false}, "notes_on_the_results": {"notes": ["Within 1.5 eV of the Fermi level the density of states, per eV and atom and averaged over about 0.1 eV, is highest (1.40) at −0.85 eV. Within 1.5 eV of the Fermi level it is lowest (0.22) at +0.80 eV.", "The remaining notes are on the crystal's structure and ground state.", "The magnetic order is undecided, since the lowest states are too close to rank with confidence."]}, "run_times": {"this_property": ["Our DFT code, r²SCAN single point with density of states (20 atoms, 243 k-points, 1,156-point k-mesh for the density of states, spin-polarised): 1.8 min on 16 vCPUs (AMD EPYC)."]}}